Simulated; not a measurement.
{"property": "nucleation of a metal on a surface: a small cluster, flat against heaped", "metal": "Mo", "atoms": 4, "substrate": "graphene", "series": ["Mo clusters on graphene, by the number of atoms", "Clusters of 4 atoms on graphene, by the metal", "Clusters of 4 Mo atoms, by the substrate"], "slab": "It's one free-standing layer. Its cell has 50 atoms.", "method": "Plane-wave PAW DFT, with a dipole correction, a 4×4 k-mesh and 0.05 eV of Gaussian smearing, from which the energies are extrapolated to none. r²SCAN+rVV10 (cutoff 450 eV) chose the structures. PBEsol (420 eV) and rev-vdW-DF2 (420 eV) relaxed those again wherever they give a value, with no wider search. Each of these has its own lattice constant. In the DFT code each final energy had a search for lower electronic states with collinear spins, which doesn't try every magnetic order. There is no spin–orbit, zero-point or thermal term, and no vibrations were calculated. The free atom is in each method's lowest state, which needn't be the real atom's.", "search": "The learned potentials PET-MAD-S v1.6.0 and PET-OMat-S v1.0.0 (with D3) and a third one relaxed 490 random, grown and altered starts, and any that split or came within 4.3 Å of its periodic image was dropped. r²SCAN+rVV10 at 450 eV on a 2×2 k-mesh shifted off Γ began to relax 17 of their low structures, and went on with 6, of which 3 had the full settings. A potential also chose some of the relaxations' steps, but every structure here ends on DFT's own forces (at most 0.06 eV/Å, or 0.08 in the other relaxed methods). In PBEsol and rev-vdW-DF2 the lone adatom is a lower one, at another site or spin than the one that is printed, from a separate search for its diffusion in the same cell. The clusters had no such search, so that is left out of the agreement on the binding's sign.", "definitions": "A cluster is heaped if an atom sits on top of others, or stands over 1.2 Å above one and clearly further from the slab, so an upright one counts. Any other is called flat, and can be tilted, puckered or even three-dimensional. Either may be a saddle. One under which a bond of the slab has parted counts apart, as reacted. Reactions, alloying and defects weren't searched for. But for their difference, the energies are of the lower of flat and heaped, and a positive binding is a gain.", "known_errors": "This method missed our own marks against measurements. In r²SCAN+rVV10, dimers' binding on metals had a median error of 47% (0.09 eV; always guessing the measured median gives 34%), too strong in 6 of 14, with the right sign in 10 of 11 changes over 0.1 eV. Lone atoms' binding, nearly all on metals, had a median error of 26% (0.53 eV; always guessing the measured median gives 15%), too strong in 21 of 26, with the right sign in 48 of 62 changes over 0.1 eV. Whether the flat cluster of six is the lower gave the observed wetting in 50 of 59 pairs, and wrongly said 'wets' in 9 and 'does not wet' in 0, while guessing that metals alone are wetted gets 50. No nitride, silica or passivated face was among these. A search of twice the effort from another seed, on 25 random pairs of this sort, ended over 0.1 eV lower for 8 of 129 structures and as much higher for 1 (by at most 1.2 eV, or 11% of that one's binding against free atoms). It found 6 forms that the first hadn't, and missed 3. With a denser mesh (and a metal one layer thicker) or a wider sheet, the binding per atom of 12 clusters of four against free atoms moved by at most 0.09 eV (2%). Heaped less flat moved by at most 0.11 eV (10% of its mean size), but for one case whose new search missed the lowest heap, by 2.0 eV.", "doubts": ["Some of these results are doubtful; see the notes after them."], "energies_eV": {"heaped less flat, for the whole cluster (positive if flat is lower)": {"r²SCAN+rVV10": -0.59, "PBEsol": -0.79, "rev-vdW-DF2": -0.68}, "binding per atom, against lone adatoms": {"r²SCAN+rVV10": 2.2, "PBEsol": 2.94, "rev-vdW-DF2": 3.0}, "binding of the last atom, against a lone adatom": {"r²SCAN+rVV10": 3.59, "PBEsol": 4.32, "rev-vdW-DF2": 4.28}, "energy per atom over the bulk metal": {"r²SCAN+rVV10": 3.5, "PBEsol": 3.38, "rev-vdW-DF2": 3.27}, "binding per atom, against free atoms": {"r²SCAN+rVV10": 2.49, "PBEsol": 3.74, "rev-vdW-DF2": 3.49}, "binding against two clusters, of 2 and 2 atoms": {"r²SCAN+rVV10": 3.68, "PBEsol": 4.48, "rev-vdW-DF2": 4.05}}, "agreement_on_the_sign": {"heaped less flat, for the whole cluster (positive if flat is lower)": "all 3 methods agree"}, "structures_in_r²SCAN+rVV10": {"surface_cell_ang": [[12.27, 0.0], [6.14, 10.63]], "flat": {"shape": "planar", "raised_atoms": 0, "distances_between_neighbours_ang": [2.23, 2.23, 2.32, 2.32, 2.72], "each_atom's_nearest_in_the_slab_ang": ["C 2.39, C 2.71", "C 2.29, C 2.51", "C 2.39, C 2.71", "C 2.29, C 2.51"], "heights_over_the_clean_slab's_highest_atom_but_H_ang": [2.26, 2.17, 2.26, 2.17], "largest_move_of_a_slab_atom_but_H_ang": 0.27, "bader_charge_e": 1.3, "atoms'_Hirshfeld_moments_muB": [0.9, -0.4, 0.9, -0.4], "moment_of_the_cell_muB": 1.0, "work_function_eV": 3.84, "binding_within_the_cluster_lifted_off_and_frozen_eV": 7.45, "binding_of_that_frozen_cluster_to_the_slab_eV": 1.91, "distance_to_its_periodic_image_ang": 8.9, "atoms_from_its_middle_ang": ["Mo -0.92 1.00 0.05", "Mo 1.39 1.18 -0.05", "Mo 0.92 -1.00 0.05", "Mo -1.39 -1.18 -0.05"], "nearest_slab_atoms_ang": ["C 1.23 1.41 -2.32", "C -1.23 -1.41 -2.32", "C -1.23 1.41 -2.29", "C 1.23 -1.41 -2.29", "C 2.47 0.71 -2.26", "C -2.47 -0.71 -2.26", "C 0.00 0.70 -2.48", "C 0.00 -0.70 -2.48", "C 1.23 2.85 -2.23", "C -1.23 -2.85 -2.23", "C -2.47 0.71 -2.26", "C 2.47 -0.71 -2.26", "C -1.23 2.85 -2.24", "C 1.23 -2.85 -2.24", "C 3.70 1.42 -2.20", "C -3.70 -1.42 -2.20", "C 2.45 3.55 -2.19", "C -2.46 -3.55 -2.19"]}, "heaped": {"shape": "three-dimensional", "raised_atoms": 1, "distances_between_neighbours_ang": [2.07, 2.14, 2.62, 2.63, 2.75, 2.75], "each_atom's_nearest_in_the_slab_ang": ["C 2.34, C 2.34, C 2.49, C 2.49, C 2.61, C 2.61", "C 2.38, C 2.49", "C 4.11", "C 2.37, C 2.48"], "heights_over_the_clean_slab's_highest_atom_but_H_ang": [1.94, 2.3, 3.94, 2.29], "largest_move_of_a_slab_atom_but_H_ang": 0.12, "bader_charge_e": 1.15, "atoms'_Hirshfeld_moments_muB": [0.7, 0.3, -0.8, -0.3], "moment_of_the_cell_muB": 0.0, "work_function_eV": 3.68, "binding_within_the_cluster_lifted_off_and_frozen_eV": 7.41, "binding_of_that_frozen_cluster_to_the_slab_eV": 2.54, "distance_to_its_periodic_image_ang": 9.8, "atoms_from_its_middle_ang": ["Mo -0.72 -1.26 -0.68", "Mo -0.37 1.44 -0.32", "Mo -0.35 -0.60 1.32", "Mo 1.43 0.42 -0.33"], "nearest_slab_atoms_ang": ["C 0.32 -0.85 -2.73", "C -0.91 -0.14 -2.73", "C 1.56 -0.13 -2.63", "C -0.90 1.29 -2.63", "C 1.57 1.29 -2.64", "C 0.33 -2.28 -2.69", "C -2.15 -0.85 -2.68", "C 0.33 2.01 -2.65", "C -0.90 -2.98 -2.62", "C -2.14 -2.27 -2.62", "C 2.80 -0.85 -2.63", "C -2.14 2.00 -2.63", "C 2.79 2.00 -2.60", "C 0.33 3.42 -2.60"]}}, "lone_adatom": {"binding_against_the_free_atom_eV": {"r²SCAN+rVV10": 0.29, "PBEsol": 0.8, "rev-vdW-DF2": 0.48}, "in_r²SCAN+rVV10": {"each_atom's_nearest_in_the_slab_ang": ["C 2.58, C 2.68"], "heights_over_the_clean_slab's_highest_atom_but_H_ang": [2.57], "largest_move_of_a_slab_atom_but_H_ang": 0.06, "bader_charge_e": 0.25, "atoms'_Hirshfeld_moments_muB": [5.4], "moment_of_the_cell_muB": 6.0, "work_function_eV": 4.17}}, "free_atom's_unpaired_electrons": {"r²SCAN+rVV10": 6.0, "PBEsol": 6.0, "rev-vdW-DF2": 6.0}, "bulk_metal_cohesive_energy_eV": {"r²SCAN+rVV10": 5.99, "PBEsol": 7.12, "rev-vdW-DF2": 6.76}, "clean_slab_in_r²SCAN+rVV10": {"work_function_eV": 4.27}, "other_runs": "Those of the lone adatom, the clean slab and the other references are in this pair's record of two atoms, and each smaller cluster's in its own.", "notes_on_the_results": {"doubts": ["The program questioned the state or energy of the heaped cluster of 3 in r²SCAN+rVV10 (saddle_point)."]}, "run_times": ["relaxations with a learned potential, and not DFT, 5 runs (54 atoms): 1 to 19 s each on one shared H100.", "search for a cluster's structures on the learned potential PET-MAD-S v1.6.0 (54 atoms): 402 s on 8 vCPUs (AMD EPYC).", "search for a cluster's structures on the learned potential PET-OMat-S v1.0.0 (54 atoms): 195 s on 8 vCPUs (Intel Xeon).", "r²SCAN+rVV10 points of a first look at a cluster, in the DFT code, 11 runs (54 atoms): 99 to 153 s each on 8 vCPUs (AMD EPYC).", "r²SCAN+rVV10 points of a first look at a cluster (first steps chosen on PET-MAD-S v1.6.0, corrected to them), in the DFT code, 3 runs (54 atoms): 107 to 180 s each on 8 vCPUs (AMD EPYC).", "r²SCAN+rVV10 points of a first look at a cluster (first steps chosen on PET-OMat-S v1.0.0, corrected to them), in the DFT code, 3 runs (54 atoms): 140 to 170 s each on 8 vCPUs (AMD EPYC).", "r²SCAN+rVV10 points that relax a cluster, in the DFT code, 4 runs (54 atoms): 167 to 195 s each on 8 vCPUs (AMD EPYC, Intel Xeon).", "r²SCAN+rVV10 points that relax a cluster (first steps chosen on PET-MAD-S v1.6.0, corrected to them), in the DFT code, 2 runs (54 atoms): 82 to 191 s each on 8 vCPUs (AMD EPYC).", "r²SCAN+rVV10 points that relax a cluster, with the search for lower states, in the DFT code, 3 runs (54 atoms): 333 to 926 s each on 16 vCPUs (AMD EPYC).", "PBEsol points that relax a cluster, with the search for lower states, in the DFT code, 2 runs (54 atoms): 178 to 299 s each on 16 vCPUs (AMD EPYC).", "rev-vdW-DF2 points that relax a cluster, with the search for lower states, in the DFT code, 2 runs (54 atoms): 214 to 423 s each on 16 vCPUs (AMD EPYC).", "r²SCAN+rVV10 single points of a cluster lifted off its slab, with the search for lower states, in the DFT code, 2 runs (4 atoms): 93 to 161 s each on 8 vCPUs (AMD EPYC)."]}